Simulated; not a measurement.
{"series": "Selective deposition: Ru(dmpd)₂ [bis(2,4-dimethylpentadienyl)ruthenium] on a layer of each inhibitor on amorphous SiO₂ with 4.1 OH per nm²", "what_changes": "the inhibitor", "about": "These values are gathered from the members' own records, and the series may have further members that aren't given here. A pair of members is compared in the methods that have both. The methods disagree on it if two put it in opposite orders, each by more than any stated margin, and it's otherwise too close to tell if one is within that margin. Signs are counted likewise. A percentage is null where the mean size is within the margin. Agreement between methods doesn't show that they're right.", "quantities": [{"quantity": "the whole precursor's adsorption energy on the full layer, in eV", "methods_and_checks": ["Plane-wave PAW DFT on slabs in the DFT code. Learned potentials proposed the structures, r²SCAN+rVV10 converged them, and any other method is a single point on those. Energies have no zero-point terms. Each member has the fastest of its searched reactions, by transition-state theory at 250 °C and 10 Pa, so the sort can change along the series. A product can fall back until its by-product leaves, or until a further step uses it up, which is assumed to take a second. An H atom that splits off an arriving molecule on a metal is assumed not to return. The layer is one packing in a small periodic cell, on an ideal slab, and a missing molecule repeats in every cell. A real layer has a range of gaps, and boundaries and dirt, and can spread aside to make room. A co-reactant can also change it, as by hydrolysing a silane's remaining ligands. So these numbers don't say whether a real film grows. No barrier in a layer has been checked against a measurement. Forty cases on layers were searched again, from another seed and with twice the effort. In r²SCAN+rVV10, 76 bound states moved by 0.06 eV on average (5% of the binding), and three were lower by 0.2 to 0.9 eV. 126 reactions' tops moved by 0.15 eV (13% of their mean distance from the gas's level): 12 were lower by 0.2 to 1.3 eV, and 14 higher by 0.2 to 1.0. So the fastest rate at 250 °C moved over a hundredfold on 17 of 75 faces. Both searches share their potentials and their rules for sites, and can miss the same path. These are calculated steps on ideal slabs, and no forecast of whether or where a film grows, even where the methods agree. A rule that we built on such steps called 22 of 50 published cases of selective deposition rightly (44%), where always saying “no selectivity” gets 25."], "members": [{"member": "SiMe₂(NMe₂)₂ [bis(dimethylamino)dimethylsilane]", "r²SCAN+rVV10": -0.87, "rev-vdW-DF2": -0.82, "optB88-vdW": -1.2, "HSE06-D3(BJ)": -0.92, "ωB97M-V": -0.99}]}, {"quantity": "the energy of the fastest reaction's top on the full layer, from the reactants, in eV", "methods_and_checks": ["Plane-wave PAW DFT on slabs in the DFT code. Learned potentials proposed the structures, r²SCAN+rVV10 converged them, and any other method is a single point on those. Energies have no zero-point terms. Each member has the fastest of its searched reactions, by transition-state theory at 250 °C and 10 Pa, so the sort can change along the series. A product can fall back until its by-product leaves, or until a further step uses it up, which is assumed to take a second. An H atom that splits off an arriving molecule on a metal is assumed not to return. The layer is one packing in a small periodic cell, on an ideal slab, and a missing molecule repeats in every cell. A real layer has a range of gaps, and boundaries and dirt, and can spread aside to make room. A co-reactant can also change it, as by hydrolysing a silane's remaining ligands. So these numbers don't say whether a real film grows. No barrier in a layer has been checked against a measurement. Forty cases on layers were searched again, from another seed and with twice the effort. In r²SCAN+rVV10, 76 bound states moved by 0.06 eV on average (5% of the binding), and three were lower by 0.2 to 0.9 eV. 126 reactions' tops moved by 0.15 eV (13% of their mean distance from the gas's level): 12 were lower by 0.2 to 1.3 eV, and 14 higher by 0.2 to 1.0. So the fastest rate at 250 °C moved over a hundredfold on 17 of 75 faces. Both searches share their potentials and their rules for sites, and can miss the same path. These are calculated steps on ideal slabs, and no forecast of whether or where a film grows, even where the methods agree. A rule that we built on such steps called 22 of 50 published cases of selective deposition rightly (44%), where always saying “no selectivity” gets 25."], "members": [{"member": "SiMe₂(NMe₂)₂ [bis(dimethylamino)dimethylsilane]", "note": "O–H* + Ru(dmpd)₂ → O–Ru(dmpd)* + Hdmpd. Its top is a constrained structure, and no saddle.", "r²SCAN+rVV10": 0.9, "rev-vdW-DF2": 1.1, "optB88-vdW": 0.61, "HSE06-D3(BJ)": 1.11, "ωB97M-V": 0.81}]}, {"quantity": "the whole precursor's adsorption energy on the layer with one molecule missing, in eV", "methods_and_checks": ["Plane-wave PAW DFT on slabs in the DFT code. Learned potentials proposed the structures, r²SCAN+rVV10 converged them, and any other method is a single point on those. Energies have no zero-point terms. Each member has the fastest of its searched reactions, by transition-state theory at 250 °C and 10 Pa, so the sort can change along the series. A product can fall back until its by-product leaves, or until a further step uses it up, which is assumed to take a second. An H atom that splits off an arriving molecule on a metal is assumed not to return. The layer is one packing in a small periodic cell, on an ideal slab, and a missing molecule repeats in every cell. A real layer has a range of gaps, and boundaries and dirt, and can spread aside to make room. A co-reactant can also change it, as by hydrolysing a silane's remaining ligands. So these numbers don't say whether a real film grows. No barrier in a layer has been checked against a measurement. Forty cases on layers were searched again, from another seed and with twice the effort. In r²SCAN+rVV10, 76 bound states moved by 0.06 eV on average (5% of the binding), and three were lower by 0.2 to 0.9 eV. 126 reactions' tops moved by 0.15 eV (13% of their mean distance from the gas's level): 12 were lower by 0.2 to 1.3 eV, and 14 higher by 0.2 to 1.0. So the fastest rate at 250 °C moved over a hundredfold on 17 of 75 faces. Both searches share their potentials and their rules for sites, and can miss the same path. These are calculated steps on ideal slabs, and no forecast of whether or where a film grows, even where the methods agree. A rule that we built on such steps called 22 of 50 published cases of selective deposition rightly (44%), where always saying “no selectivity” gets 25."], "members": [{"member": "SiMe₂(NMe₂)₂ [bis(dimethylamino)dimethylsilane]", "r²SCAN+rVV10": -0.78, "rev-vdW-DF2": -0.71, "optB88-vdW": -1.08, "HSE06-D3(BJ)": -0.86, "ωB97M-V": -0.88}]}, {"quantity": "the energy of the fastest reaction's top on the layer with one molecule missing, from the reactants, in eV", "methods_and_checks": ["Plane-wave PAW DFT on slabs in the DFT code. Learned potentials proposed the structures, r²SCAN+rVV10 converged them, and any other method is a single point on those. Energies have no zero-point terms. Each member has the fastest of its searched reactions, by transition-state theory at 250 °C and 10 Pa, so the sort can change along the series. A product can fall back until its by-product leaves, or until a further step uses it up, which is assumed to take a second. An H atom that splits off an arriving molecule on a metal is assumed not to return. The layer is one packing in a small periodic cell, on an ideal slab, and a missing molecule repeats in every cell. A real layer has a range of gaps, and boundaries and dirt, and can spread aside to make room. A co-reactant can also change it, as by hydrolysing a silane's remaining ligands. So these numbers don't say whether a real film grows. No barrier in a layer has been checked against a measurement. Forty cases on layers were searched again, from another seed and with twice the effort. In r²SCAN+rVV10, 76 bound states moved by 0.06 eV on average (5% of the binding), and three were lower by 0.2 to 0.9 eV. 126 reactions' tops moved by 0.15 eV (13% of their mean distance from the gas's level): 12 were lower by 0.2 to 1.3 eV, and 14 higher by 0.2 to 1.0. So the fastest rate at 250 °C moved over a hundredfold on 17 of 75 faces. Both searches share their potentials and their rules for sites, and can miss the same path. These are calculated steps on ideal slabs, and no forecast of whether or where a film grows, even where the methods agree. A rule that we built on such steps called 22 of 50 published cases of selective deposition rightly (44%), where always saying “no selectivity” gets 25."], "members": [{"member": "SiMe₂(NMe₂)₂ [bis(dimethylamino)dimethylsilane]", "note": "O–H* + Ru(dmpd)₂ → O–Ru(dmpd)* + Hdmpd.", "r²SCAN+rVV10": 0.51, "rev-vdW-DF2": 0.72, "optB88-vdW": 0.21, "HSE06-D3(BJ)": 0.59, "ωB97M-V": 0.51}]}]}